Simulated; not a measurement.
{"formula": "Zr3Mn2Ni", "space_group": "P4/mmm", "property": "magnetic ground state among collinear orders", "method": {"name": "r²SCAN", "program": "dft", "known_error": "On metals of V to Ni other than oxides and halides in our tests, it told rightly whether a magnet has a net moment or is an antiferromagnet in 82 of 96, made strong magnets' net moments 14% too large on average, and gave moments to 13 of 22 that have no magnetic order. Its competing phases and elements may have used any of our builds. Put on one zero, their energies agreed within 0.13 meV per atom in nine of ten, but about one magnetic run in fifty ended in another state."}, "notes": ["The moments are spins alone, and a site's is that within a sphere whose radius is about 0.4 of its atom's shortest bond.", "A label such as Zr2 counts that element's sites, in the structure's order.", "Plain r²SCAN's moments in the antiferromagnetic metals that we tested were about right where the measured ones are large, but 1 to 2 μB too high where those are about 2 μB or less. Plain r²SCAN also gives moments, small or large, to many metals that have no magnetic order.", "r²SCAN's large moments on Mn made several metals' volumes over 5% too large in our tests."], "caution": "Some of these results are doubtful; see the notes after them.", "values": {"magnetic_order": "antiferromagnetic", "kind_of_order_is_decided_in_this_method": false, "net_moment_μB_per_formula_unit": 0.0, "site_moments_μB": {"Zr2": [0.44, -0.44], "Mn": [3.62, -3.62], "Ni": [0.36, -0.36]}, "list_of_orders": [{"order": "the ground state's order (spins opposed in none of the Mn–Mn pairs at 3.09 Å, all at 4.01 Å, none at 7.33 Å and all at 7.36 Å)", "energy_meV_per_magnetic_atom": -19.0}, {"order": "parallel spins on Mn with Zr1 and Ni opposed", "energy_meV_per_magnetic_atom": 0}, {"order": "spins opposed in none of the Mn–Mn pairs at 3.09 Å, none at 4.01 Å, all at 7.33 Å and none at 7.36 Å", "energy_meV_per_magnetic_atom": 27}, {"order": "spins opposed in none of the Mn–Mn pairs at 3.09 Å, all at 4.01 Å, all at 7.33 Å and all at 7.36 Å", "energy_meV_per_magnetic_atom": 34}, {"order": "spins opposed in all of the Mn–Mn pairs at 3.09 Å, all at 4.01 Å, all at 7.33 Å and all at 7.36 Å", "energy_meV_per_magnetic_atom": 295}]}, "structure": {"cell": {"a": 3.086, "c": 11.335}, "sites": [["Zr", "1a", 0, 0, 0], ["Zr", "2g", 0, 0, 0.3499], ["Mn", "2h", 0.5, 0.5, 0.1768], ["Ni", "1d", 0.5, 0.5, 0.5]], "relaxed_in": "r²SCAN", "starting_structure": "a guess, made by putting other elements into a known structure and scaling its cell"}, "ground_state": {"method": "r²SCAN", "program": "dft", "energy_above_hull_meV_per_atom": 109}, "notes_on_the_results": {"notes": ["By their coarse meshes of k-points, the list's energies can be several meV off.", "The crystal's relaxation moved far from the starting structure.", "The magnetic order is undecided, since the lowest states are too close to rank with confidence. One of them has a net moment of 4.5 μB per formula unit, and the values are for another. Spins are parallel out to 3.09 Å, and opposed in all of the Mn–Mn pairs at 4.01 Å and in none at 4.36 Å. The spins form (001) layers 4.0 to 7.3 Å apart, two up and two down.", "This is the lowest state found from 26 collinear starts. The list's distances and energies, per Mn, are from rougher runs with fewer k-points, on one structure close to the final one. With the two compared states relaxed and with the full k-points, this state lies 1.7 meV per Mn below the state whose large Mn spins are parallel. The list leaves out further states, from +278 up."]}}